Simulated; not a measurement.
{"series": "Diffusion of the host's own atoms along interfaces of Al (fcc)", "what_changes": "the liner or cap", "about": "These values are gathered from the members' own records, and the series may have further members that aren't given here. A pair of members is compared in the methods that have both. The methods disagree on it if two put it in opposite orders, each by more than any stated margin, and it's otherwise too close to tell if one is within that margin. Signs are counted likewise. A percentage is null where the mean size is within the margin. Agreement between methods doesn't show that they're right.", "quantities": [{"quantity": "activation energy in the easiest direction, in eV", "methods_and_checks": ["r²SCAN forms and saddles in the DFT code, from a learned potential's search, with the other methods as single points on those structures, scaled to their own lattices. They're at 0 K, with one defect in a small periodic cell. Each activation energy counts from the lowest state in its own cell, so an interface that binds the mover can have a higher one than the crystal and still carry more. H, B, C, N and O were made to travel only as interstitials. Guests weren't tried inside the liner or cap. This sort missed its lab check, of activation energies along wires' interfaces. Differences between liners or caps were off by 0.39 eV, or 128% of their measured size. Real liners and caps are often amorphous, and ours are crystals."], "members": [{"member": "coherent interface of Al(111) with Ti-terminated TiN(111)", "note": "For the Al interstitial, at the interface: in this narrow cell it can travel through its periodic image, by a closed row of displaced atoms or by leaving a part of itself behind, which is no lone defect's route. Such forms, and the hops whose proposed paths do so, were set aside. ", "r²SCAN": 1.52, "PBEsol": 1.39, "RPBE": 1.24}, {"member": "coincidence interface of Al(111) with N-terminated TiN(111)", "note": "This cell has three times the area of our usual one for this interface, in which a defect can join its own image, so other movers' values in that one aren't strictly comparable.", "r²SCAN": 0.95, "PBEsol": 0.94, "RPBE": 0.85}, {"member": "coincidence interface of Al(111) with Ti-terminated TiN(111)", "r²SCAN": 1.08, "PBEsol": 1.08, "RPBE": 0.97}], "agreement": {"margin": 0.05, "all methods": {"on_each_member's_sign": {"agree": 3, "disagree": 0}, "on_each_pair's_order": {"agree": 3, "disagree": 0}}, "PBEsol against r²SCAN": {"on_each_member's_sign": {"agree": 3, "disagree": 0}, "on_each_pair's_order": {"agree": 3, "disagree": 0}, "mean_difference": -0.0467, "mean_absolute_difference_as_percent_of_the_mean_size": 3.9, "mean_absolute_difference_in_changes_between_members_as_percent_of_their_mean_size": 22.8}, "RPBE against r²SCAN": {"on_each_member's_sign": {"agree": 3, "disagree": 0}, "on_each_pair's_order": {"agree": 3, "disagree": 0}, "mean_difference": -0.163, "mean_absolute_difference_as_percent_of_the_mean_size": 13.8, "mean_absolute_difference_in_changes_between_members_as_percent_of_their_mean_size": 31.6}}}, {"quantity": "activation energy in the easiest direction less the perfect crystal's, in eV", "methods_and_checks": ["r²SCAN forms and saddles in the DFT code, from a learned potential's search, with the other methods as single points on those structures, scaled to their own lattices. They're at 0 K, with one defect in a small periodic cell. Each activation energy counts from the lowest state in its own cell, so an interface that binds the mover can have a higher one than the crystal and still carry more. H, B, C, N and O were made to travel only as interstitials. Guests weren't tried inside the liner or cap. This sort missed its lab check, of activation energies along wires' interfaces. Differences between liners or caps were off by 0.39 eV, or 128% of their measured size. Real liners and caps are often amorphous, and ours are crystals."], "members": [{"member": "coherent interface of Al(111) with Ti-terminated TiN(111)", "note": "For the Al interstitial, at the interface: in this narrow cell it can travel through its periodic image, by a closed row of displaced atoms or by leaving a part of itself behind, which is no lone defect's route. Such forms, and the hops whose proposed paths do so, were set aside. ", "r²SCAN": 0.0, "PBEsol": 0.0, "RPBE": 0.0}, {"member": "coincidence interface of Al(111) with N-terminated TiN(111)", "note": "This cell has three times the area of our usual one for this interface, in which a defect can join its own image, so other movers' values in that one aren't strictly comparable.", "r²SCAN": -0.57, "PBEsol": -0.45, "RPBE": -0.39}, {"member": "coincidence interface of Al(111) with Ti-terminated TiN(111)", "r²SCAN": -0.44, "PBEsol": -0.31, "RPBE": -0.27}], "agreement": {"margin": 0.05, "all methods": {"on_each_member's_sign": {"agree": 2, "disagree": 0, "too_close_to_tell": 1}, "on_each_pair's_order": {"agree": 3, "disagree": 0}}, "PBEsol against r²SCAN": {"on_each_member's_sign": {"agree": 2, "disagree": 0, "too_close_to_tell": 1}, "on_each_pair's_order": {"agree": 3, "disagree": 0}, "mean_difference": 0.0833, "mean_absolute_difference_as_percent_of_the_mean_size": 24.8, "mean_absolute_difference_in_changes_between_members_as_percent_of_their_mean_size": 22.8}, "RPBE against r²SCAN": {"on_each_member's_sign": {"agree": 2, "disagree": 0, "too_close_to_tell": 1}, "on_each_pair's_order": {"agree": 3, "disagree": 0}, "mean_difference": 0.117, "mean_absolute_difference_as_percent_of_the_mean_size": 34.7, "mean_absolute_difference_in_changes_between_members_as_percent_of_their_mean_size": 31.6}}}]}